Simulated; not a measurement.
{"reaction": "WF6 + CH3C(O)OH → W(CH3C(O)O)F5 + HF", "what": "Protolysis in the gas: the CH3C(O)O of CH3C(O)OH takes the place of F on W, and that leaves with its H.", "abbreviations": {"CH3C(O)O": "acetate"}, "about": "One reaction of two uncharged molecules in the gas. The first is a precursor for atomic layer or chemical vapour deposition, a fragment of one or the product of its earlier exchanges, and the other a co-reactant, etchant, by-product or radical that it may meet. Such reactions run where doses overlap, and are only analogues of those on a surface. The reaction was listed by rule, so the same pair may react faster in another way, and its molecules may never have been made. Each is taken as a monomer, though some, such as BH3 and many of Al's, dimerise. Formulas show which atoms are joined, and no multiple bonds.", "method": {"program": "PySCF 2.15.1, in Gaussian basis sets with density fitting. Elements beyond Kr have scalar-relativistic core potentials, and lighter ones no relativity.", "search": "The learned potential OrbMol-v2 searched each molecule's shapes, conformers and spins. It sought the path from random guesses with the bonds half made, and by drawing the free molecules together, and followed each saddle down on both sides. Isomers of one complex are taken to interconvert freely.", "structures": "The lowest few forms of each molecule and the lowest path's saddles were relaxed in ωB97X-D3(BJ), in def2-TZVP with def2-SVP on C and H. So were that path's intermediates, and the reactants' complex and the deepest one where the potential binds them by over 34 kJ/mol, in one whole spin. That functional also gave the harmonic vibrations (by finite differences), the dipoles, the Mayer bond orders and the Hirshfeld charges, whose free atoms are spherical, spin-restricted Hartree–Fock ones. A structure that is marked as repeated is ωB97X-V's instead, as are its vibrations.", "energies": "Single points on those structures in def2-TZVPD, with no counterpoise correction. ωB97M-V is the main method, and each molecule has the spin that is lowest in it. Open shells are unrestricted, and so is a singlet saddle, pair's complex or molecule with a partly filled d shell, where ωB97X-D3(BJ) finds that lower. Those states were tested for stability only in that functional, from which the others start. The d⁰ molecules of Cr, Ru and Os were tested too, unless a doubt says otherwise, but are taken as open shells only where all four functionals prefer that by 8 kJ/mol or more, since exact exchange favours it. Other singlet molecules are restricted and untested. r²SCAN has no exact exchange, and usually puts barriers too low. Spin–orbit coupling is left out, but for the levels of free O, OH and halogen atoms, which are from separate first-order PBE0 runs in our DFT code.", "CCSD(T)": "On restricted Hartree–Fock orbitals with a frozen core, in def2-TZVPP, plus MP2's change on going to def2-QZVPP. It isn't extrapolated to a complete basis. Transition metals' outer s and p shells, and the d shells of Ga to Br and In to I, are correlated in these valence bases with no counterpoise correction, which overbinds their saddles and complexes (by up to 26 kJ/mol, or 39%, in a few tests in MP2).", "thermal_terms": "Ideal gases at 1 bar, of rigid rotors with unscaled harmonic vibrations, each in one conformer. The entropy of modes under about 100 cm⁻¹ is damped by Grimme's formula. All the methods share these terms.", "rates": "Transition-state theory from the free reactants over each saddle, with Eckart's tunnelling. That is in series with their meeting, as hard spheres 5 Å across, and with the products' parting, by detailed balance with such a meeting (or for a single product, with its falling apart at kT/h). They're forward rates, in the limit of high pressure, with any complex in a steady state. An error of 10 kJ/mol changes one eightfold at 300 °C. The shared entropies' error can be tenfold too, and isn't in the spread."}, "known_errors": ["Against measurements on small molecules, ωB97M-V missed three of our five marks. Its reaction enthalpies are off by 7 kJ/mol on average (8%) in 27 cases with no transition metal, which passed, and by 20 (24%) in 14 with one, which missed. Its 16 rates of abstraction are off threefold on average, which passed. Its 12 other rates are off twentyfold, and their changes between like cases by 106%, which missed. The worst are its only two of transition metals: Ti(NMe2)4 with NH3 is ten million times too slow, for no known reason, and Fe(CO)4 with H2, which changes spin, 20,000 times too fast. Its 20 activation energies are off by 7 kJ/mol (42%), which missed. In that order CCSD(T), which lacks that Ti case, is off by 6%, 16%, elevenfold, eightfold and 21%. Four more cases have no calculated rate. Nearly all the rates are of silanes and germanes, and none is of Mo, W, Ru, Rh or Ir, nor of an exchange between centres, a silylation, an addition to an oxo or a transfer of O.", "In 47 random cases with a rate, most of them small, a separate search from other random starts gave one over ten times higher in 1 (2%), by 300,000 times, and over ten times lower in 2.", "DFT refines only the potential's lowest saddle for a stage, unless that fails. "], "molecules": {"WF6": {"spin": "singlet", "reacting_bonds": ["W–F 1.84 Å, order 1.09"], "charges_e": ["W +0.99"], "dipole_D": 0.0, "symmetry_number": 24}, "CH3C(O)OH": {"spin": "singlet", "reacting_bonds": ["H–O 0.97 Å, order 0.95"], "dipole_D": 1.77, "symmetry_number": 1}, "W(CH3C(O)O)F5": {"spin": "singlet", "reacting_bonds": ["W–O 1.84 Å, order 1.20; summed over that group's 2 donor atoms, 1.23"], "charges_e": ["W +0.96"], "dipole_D": 2.75, "symmetry_number": 1}, "HF": {"spin": "singlet", "reacting_bonds": ["H–F 0.93 Å, order 0.97"], "dipole_D": 1.9, "symmetry_number": 1}}, "of_which_zero_point_kJ_mol": -9.3, "reaction_entropy_at_298_K_J_mol_K": -3.7, "paths": [{"whole_spin": "singlet", "tries": 128, "path": "The lowest found. A lower one may exist.", "stages": [{"repeated": "So it was repeated in ωB97X-V, which gave any structure and vibrations here. ", "saddle_between": "the reactants' complex and the products' complex, by descents on the potential, whose saddle is like this one", "imaginary_mode_cm-1": "104i", "enthalpy_over_the_free_reactants_at_298_K_kJ_mol": {"ωB97M-V": 47.5, "PW6B95-D3(BJ)": 44.1, "PBE0-D3(BJ)": 45.8, "r²SCAN-D4": 41.1, "CCSD(T)": 42.6, "range": "6.4 kJ/mol, 14% of their mean size", "signs": "agree"}, "of_which_zero_point_kJ_mol": 1.1, "entropy_at_298_K_J_mol_K": -163.2, "parting": ["W–F 2.68 Å, order 0.17", "H–O 1.57 Å, order 0.15"], "forming": ["W–O 1.91 Å, order 0.97; summed over that group's 2 donor atoms, 1.00", "H–F 0.97 Å, order 0.84"], "charge_on_the_first_reactants_atoms_e": -0.13, "structure_Å": "W 0.00 0.00 0.00; F 1.37 0.85 0.91; F -0.13 1.69 -0.74; F 0.29 -1.10 1.46; F -1.70 0.26 -2.05; F 1.19 -0.40 -1.32; F -0.83 -1.54 -0.58; C -3.20 1.96 1.93; H -3.44 1.16 2.64; H -2.42 2.59 2.39; H -4.09 2.56 1.71; C -2.67 1.36 0.67; O -1.61 0.55 0.86; O -3.12 1.56 -0.44; H -2.35 0.82 -1.59"}], "lowest_complexes_found": [{"what": "the products' complex", "enthalpy_over_the_free_reactants_at_298_K_kJ_mol": {"ωB97M-V": 17.2, "PW6B95-D3(BJ)": 15.6, "PBE0-D3(BJ)": 18.5, "r²SCAN-D4": 16.7, "range": "2.9 kJ/mol, 17% of their mean size", "signs": "agree"}, "entropy_at_298_K_J_mol_K": -137.8, "parting": ["W–F 4.74 Å, order 0.00", "H–O 1.81 Å, order 0.04"], "forming": ["W–O 2.15 Å, order 0.62; summed over that group's 2 donor atoms, 1.18", "H–F 0.94 Å, order 0.94"], "charge_on_the_first_reactants_atoms_e": -0.16}]}], "rates": {"°C": [100, 200, 300, 400], "log10_rate_constant_cm3_per_molecule_and_s": {"ωB97M-V": [-21.7, -20.1, -19.1, -18.4], "PW6B95-D3(BJ)": [-21.2, -19.8, -18.8, -18.1], "PBE0-D3(BJ)": [-21.4, -20.0, -19.0, -18.2], "r²SCAN-D4": [-20.8, -19.4, -18.5, -17.9], "CCSD(T)": [-21.0, -19.6, -18.7, -18.0], "range": [0.9, 0.7, 0.6, 0.5]}, "ωB97M-V_log10_chance_per_collision": [-12.2, -10.7, -9.7, -9.0], "ωB97M-V_limited_at_300_°C_by": "a saddle", "ωB97M-V_tunnelling_factor_at_the_highest_saddle": [1.0, 1.0, 1.0, 1.0]}, "run_times": ["search over shapes, conformers and spins, with the learned potential OrbMol-v2, 4 runs (2 to 13 atoms): 12 to 58 s each on 4 vCPUs (AMD EPYC, Intel Xeon).", "ωB97X-D3(BJ) relaxations and vibrations, and single points in four functionals, in PySCF (7 atoms): 278 s on 8 vCPUs (AMD EPYC).", "ωB97X-D3(BJ) relaxations and vibrations, and single points in four functionals, in PySCF, 2 runs (2 to 8 atoms): 10 to 142 s each on 4 vCPUs (AMD EPYC).", "ωB97X-D3(BJ) relaxations and vibrations, and single points in four functionals, in PySCF, 2 runs (13 atoms): 637 to 1,429 s each on 16 vCPUs (AMD EPYC, Intel Xeon).", "search for a reaction's path, with the learned potential OrbMol-v2, 2 runs (15 atoms): 414 to 538 s each on 16 vCPUs (AMD EPYC).", "ωB97X-D3(BJ) saddle search and vibrations, and single points in four functionals, in PySCF (15 atoms): 5,396 s on 16 vCPUs (AMD EPYC).", "ωB97X-V saddle search and vibrations, and single points in four functionals, in PySCF (15 atoms): 1,191 s on 32 vCPUs (Intel Xeon).", "ωB97X-D3(BJ) relaxation of a complex, its vibrations, and single points in four functionals, in PySCF (15 atoms): 1,901 s on 16 vCPUs (Intel Xeon).", "CCSD(T) in a triple-zeta basis, and MP2 in that and a quadruple-zeta one, in PySCF, 2 runs (13 to 15 atoms): 7,303 to 8,380 s each on 32 vCPUs (AMD EPYC, Intel Xeon).", "CCSD(T) in a triple-zeta basis, and MP2 in that and a quadruple-zeta one, in PySCF (7 atoms): 630 s on 16 vCPUs (AMD EPYC).", "CCSD(T) in a triple-zeta basis, and MP2 in that and a quadruple-zeta one, in PySCF (8 atoms): 94 s on 8 vCPUs (AMD EPYC).", "CCSD(T) in a triple-zeta basis, and MP2 in that and a quadruple-zeta one, in PySCF (2 atoms): 4 s on 4 vCPUs (AMD EPYC)."]}